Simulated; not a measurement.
{"series": "Adsorption of compounds of Ta on amorphous Al₂O₃ with 7.2 OH per nm²", "what_changes": "the ligands", "about": "These values are gathered from the members' own records, and the series may have further members that aren't given here. A pair of members is compared in the methods that have both. The methods disagree on it if two put it in opposite orders, each by more than any stated margin, and it's otherwise too close to tell if one is within that margin. Signs are counted likewise. A percentage is null where the mean size is within the margin. Agreement between methods doesn't show that they're right.", "quantities": [{"quantity": "adsorption energy, in eV", "methods_and_checks": ["Plane-wave PAW DFT, with one adsorbate in a periodic slab's cell. A learned potential proposed the poses, r²SCAN+rVV10 relaxed the best, and the other functionals took its lowest structure, which they relaxed again on metals and left as it was elsewhere, so another form may be lower in them. Each value is for the lowest structure found in which the adsorbate stays whole, counted from the clean slab and the free adsorbate, and is negative for binding. A member that reacted in every start, or in effect in its lowest structure, is missing. Reactions weren't searched for and no barrier was calculated, so a member with no remark on a lower product may be only metastable too. Members can also differ in their cell, as each one's coverage shows, and unlike surfaces in their slab's thickness and in how fully they're ended."], "members": [{"member": "TaF5", "note": "0.9 per nm²; Ta bonded to the surface's O at 2.21 Å, hydrogen-bonded, with 1 O–H bond of the slab opened; counted from a metastable form of the clean slab; counted from the monomer, though its vapour can be largely dimers; its class is unchecked against measurements", "r²SCAN+rVV10": -2.53, "rev-vdW-DF2": -1.99, "RPBE-D3": -1.6, "HSE06-D3": -2.38, "ωB97M-V": -2.53}, {"member": "TaCl5", "note": "0.9 per nm²; Ta bonded to the surface's O at 1.84 Å, hydrogen-bonded, with 1 O–H bond of the slab opened, reaching below the outermost atoms; counted from a metastable form of the clean slab; its class is unchecked against measurements", "r²SCAN+rVV10": -2.13, "rev-vdW-DF2": -1.8, "RPBE-D3": -1.77, "HSE06-D3": -2.3, "ωB97M-V": -2.34}, {"member": "Ta(NMe2)5", "note": "0.5 per nm²; Ta bonded to the surface's O at 2.10 Å, with 1 Ta–N bond much stretched, with 1 Al–O bond of the slab opened; counted from a metastable form of the clean slab; the search also met a lower product of a reaction, at -1.97 eV in r²SCAN+rVV10; its class is unchecked against measurements; its own record has a doubt", "r²SCAN+rVV10": -1.61, "rev-vdW-DF2": -1.26, "RPBE-D3": -1.4, "HSE06-D3": -1.63, "ωB97M-V": -1.78}, {"member": "Ta(NtBu)(NEt2)3", "note": "0.5 per nm²; Ta bonded to the surface's O at 2.31 Å, hydrogen-bonded; counted from a metastable form of the clean slab; the search also met a lower product of a reaction, at -2.18 eV in r²SCAN+rVV10; its class is unchecked against measurements", "r²SCAN+rVV10": -1.5, "rev-vdW-DF2": -1.19, "RPBE-D3": -1.3, "HSE06-D3": -1.49, "ωB97M-V": -1.44}], "agreement": {"margin": 0.05, "all methods": {"on_each_member's_sign": {"agree": 4, "disagree": 0}, "on_each_pair's_order": {"agree": 5, "disagree": 1}}, "rev-vdW-DF2 against r²SCAN+rVV10": {"on_each_member's_sign": {"agree": 4, "disagree": 0}, "on_each_pair's_order": {"agree": 6, "disagree": 0}, "mean_difference": 0.382, "mean_absolute_difference_as_percent_of_the_mean_size": 19.7, "mean_absolute_difference_in_changes_between_members_as_percent_of_their_mean_size": 19.7}, "RPBE-D3 against r²SCAN+rVV10": {"on_each_member's_sign": {"agree": 4, "disagree": 0}, "on_each_pair's_order": {"agree": 5, "disagree": 1}, "mean_difference": 0.425, "mean_absolute_difference_as_percent_of_the_mean_size": 21.9, "mean_absolute_difference_in_changes_between_members_as_percent_of_their_mean_size": 64.8}, "HSE06-D3 against r²SCAN+rVV10": {"on_each_member's_sign": {"agree": 4, "disagree": 0}, "on_each_pair's_order": {"agree": 6, "disagree": 0}, "mean_difference": -0.0075, "mean_absolute_difference_as_percent_of_the_mean_size": 4.5, "mean_absolute_difference_in_changes_between_members_as_percent_of_their_mean_size": 27.4}, "ωB97M-V against r²SCAN+rVV10": {"on_each_member's_sign": {"agree": 4, "disagree": 0}, "on_each_pair's_order": {"agree": 6, "disagree": 0}, "mean_difference": -0.08, "mean_absolute_difference_as_percent_of_the_mean_size": 5.7, "mean_absolute_difference_in_changes_between_members_as_percent_of_their_mean_size": 27.1}}}]}